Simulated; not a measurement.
{"what": "One Ar atom of 50 eV hits Si(100)-(2×1), with one Cl on each dimer atom, at 55° from the normal, as an ion from a plasma would", "aimed_at": "point 1 of an evenly scattered sequence, travelling at 198° from the x axis", "series": "Other records change one of the energy, the projectile, the angle, the aim and the surface.", "method": "Born–Oppenheimer dynamics on r²SCAN forces from plane-wave PAW DFT in VASP, at a cutoff of 400 eV, with the PAW files Si_GW, H_GW, Cl_h and Ar_GW, the Γ point, Gaussian smearing of 0.08 eV and no dipole correction. Our script moved the atoms by velocity Verlet, with a varying time step. The slab was relaxed in r²SCAN, to forces of 0.03 eV/Å, and starts at rest, with no thermal or zero-point motion. The Ar arrives as a neutral atom with 50 eV far from the surface, and stands for an ion that has been neutralised on its way in. The atoms at the slab's back are on weak springs, with friction and a mass of at least 16 daltons, so that they take up the shock as a deep solid would. Atoms over 6.1 Å to the side of the first contact have a weaker friction, which takes up what would have spread sideways, unless the projectile has touched them or they're off their sites. Spin-polarised states are tried as atoms come loose. They're also tried every 70 steps while a bond is broken. If a trial's state is lower, and the atom or group that gains the moment is loose, that gets the difference back as motion, having been pulled back by too high a state. Otherwise the difference is lost. Whatever comes clear of the slab is taken out of the cell, and its energy is corrected for the rest of its way by calculating it and the slab apart. The run ends 60 fs after the last atom had 1 eV or was on its way out, or at a limit of time or steps. It goes on for up to 510 fs after the hardest collision while a halogen, or a projectile heavier than He, is driven in and most of the energy is potential, since it may then rebound. If a bond has changed, an atom other than H is over 2 Å from its place, or the slab has gained or lost an atom, it's then relaxed with its back held, which is a sudden quench.", "surface": "The slab was cut from the bulk crystal, with 7 atomic layers and an H-capped back. The lowest 2 layers and their H are held. For this impact it was repeated sideways, to 2 times the area and thickened by 2.7 Å of its crystal. The cell is Si₁₄₄Cl₁₆H₃₂, over 236 Å², and 13.6 Å thick. Here only 64 atoms count as its back, and the rest are free.", "known_errors": "This is one trajectory, and no yield or mean. The first collision changes smoothly with the aim and the energy, but what leaves and what damage stays can change wholly with a shift of a few tenths of an Å, as a real surface's vibrations would bring. The surface is undamaged, where one under a plasma is soon disordered. The electrons stay in their ground state, so an ion's neutralisation energy and any heating of the electrons are left out. Along the part of its path that lies no more than 1 Å outside the slab, Lindhard and Scharff's formula puts the projectile's loss to them at 5.2 eV (10% of its energy), which is only a rough guide for so slow an atom. The usual cells' sizes and frictions were tested with the learned potential NEP89 and a ZBL repulsion, on 780 impacts of Ar at 25 to 75 eV on 13 surfaces, against cells of about 800 to 1,500 atoms, which for the amorphous ones were wider but no deeper. The projectile's fate was the same in 97%, and the energy that it kept differed by a mean 0.4% of the impact's. Where either cell lost an atom off its top, both lost as many in about 70%. The counts of broken bonds differed by 28% of their mean. This sort of impact hasn't been checked against measurements.", "depths": "Depths count down from the host's top, which is the highest atom of its own elements in the slab at rest, outside any loose molecule, and are negative above that. Bonds are judged by distance.", "first_atoms_near_the_line_of_flight_in_r²SCAN": [{"atom": "Cl", "depth_Å": -1.94, "off_the_line_by_Å": 0.91, "bonded_to": "1 Si", "its_shortest_bond_Å": 2.06, "Bader_charge_e": -0.74}, {"atom": "Si", "depth_Å": 1.21, "off_the_line_by_Å": 1.65, "bonded_to": "4 Si", "its_shortest_bond_Å": 2.35}, {"atom": "Si", "depth_Å": 0.0, "off_the_line_by_Å": 0.53, "bonded_to": "3 Si and 1 Cl", "its_shortest_bond_Å": 2.06, "Bader_charge_e": 0.73}, {"atom": "Si", "depth_Å": 1.21, "off_the_line_by_Å": 1.67, "bonded_to": "4 Si", "its_shortest_bond_Å": 2.35}], "outcome_in_r²SCAN": "The Ar is reflected, and keeps 3.04 eV (6.1% of its energy). Knocked off the top: Cl. Once relaxed, atoms of the slab that have moved by over 1 Å: 1 Cl (it began 1.9 Å above the host's top), of which 1 took a like atom's place. The furthest move is 3.77 Å. Bonds between its remaining atoms that are broken: 1 Si–Cl. New ones: 1 Si–Cl (2.07 Å).", "the_trajectory_in_r²SCAN": {"fs": 602, "steps": 283, "the_projectile's_greatest_depth_Å": 0.52, "its_closest_approaches_Å": {"Cl": 1.51, "Si": 2.12}, "falls_to_a_lower_electronic_state": ["0.10 eV at 140 fs, of which 0.09 went back into motion"], "what_came_clear": [{"what": "Cl", "through": "the top", "clear_after_fs": 177, "from_depths_Å": [-1.9], "kinetic_energy_far_away_eV": 6.05, "degrees_from_the_normal": 49, "cost_of_the_rest_of_its_way_when_taken_out_eV": 0.3}, {"what": "Ar", "through": "the top", "clear_after_fs": 344, "kinetic_energy_far_away_eV": 3.04, "degrees_from_the_normal": 44, "turned_by_degrees": 82, "cost_of_the_rest_of_its_way_when_taken_out_eV": 0.03}], "greatest_kinetic_energy_of_one_of_the_slab's_atoms_eV": {"Si": {"in_the_trajectory": 3.82, "from_a_head-on_collision_of_two_free_atoms": 48.48}, "Cl": {"in_the_trajectory": 18.05, "from_a_head-on_collision_of_two_free_atoms": 49.82}}, "where_the_energy_is_at_the_end_eV": {"the_motion_of_all_that_left": 9.08, "the_motion_of_all_that_stayed": 8.2, "potential_energy": 15.72, "taken_up_by_friction": 16.93, "lost_in_changes_of_electronic_state": 0.01, "lost_by_the_total's_error": 0.05}, "some_steps": {"columns": ["fs", "the projectile's depth, Å", "its kinetic energy, eV", "its nearest atom, Å", "the slab's kinetic energy, eV", "the potential energy, eV"], "rows": [[0.8, -5.57, 50.02, "Cl 3.72", 0.0, -0.01], [5.0, -5.2, 50.03, "Cl 3.42", 0.0, -0.01], [9.2, -4.83, 50.04, "Cl 3.23", 0.0, 0.01], [13.4, -4.45, 50.04, "Cl 3.15", 0.0, 0.02], [17.6, -4.08, 50.07, "Cl 3.22", 0.0, 0.02], [21.7, -3.71, 50.01, "Cl 3.12", 0.0, 0.12], [25.9, -3.34, 49.17, "Cl 2.50", 0.01, 0.95], [30.2, -2.98, 44.65, "Cl 1.94", 0.18, 5.26], [37.0, -2.5, 26.03, "Cl 1.51", 7.0, 17.17], [70.9, -1.28, 19.13, "Cl 2.07", 17.28, 13.69], [131.6, 0.52, 13.27, "Si 2.61", 15.99, 19.87], [210.2, -1.3, 6.17, "Cl 2.89", 15.22, 19.57], [344.4, -3.98, 3.07, "Cl 4.16", 13.32, 19.81], [386.4, null, null, null, 14.79, 16.7], [596.4, null, null, null, 7.86, 16.25]]}}, "the_hardest_collision": {"about": "The step with the greatest force on the projectile, before anything had left. Its potential energy counts from the slab at rest and the projectile far away, and is a single point in each method on r²SCAN's structures. ", "fs": 37.0, "depth_Å": -2.5, "nearest_atom": "Cl", "distance_Å": 1.51, "r²SCAN_force_eV_per_Å": 42.2, "the_projectile's_kinetic_energy_eV": 26.03, "potential_energy_eV": {"r²SCAN": 17.17, "r²SCAN+rVV10": 17.02, "PBEsol": 16.12, "RPBE": 17.28}, "the_methods'_spread": "1.16 eV, which is 2% of the impact's energy"}, "afterwards": {"about": "The slab was relaxed in r²SCAN to forces of 0.06 eV/Å, which can leave a few tenths of an eV of strain. The lasting energy is that of this slab, and of each atom or group that was taken out, relaxed and at rest, over the untouched slab's and the free projectile's. The other methods' are single points on r²SCAN's structures. One k-point couples the damage to its periodic images, so each method's value includes +0.04 eV, by which a shifted 2×2 mesh changes r²SCAN's on the same structures. Each atom's places are those of its periodic image that began nearest the first contact, which needn't be the one that was pushed.", "lasting_energy_eV (negative is downhill)": {"r²SCAN": 4.1, "r²SCAN+rVV10": 4.22, "PBEsol": 4.31, "RPBE": 3.88}, "methods_on_its_sign": "they agree", "starting_places_with_no_like_atom_within_1_Å": "1 Cl", "net_moment_before_and_after_μB": [0.0, 1.0], "the_furthest_moves_of_over_1_Å": ["Cl from -2.87 0.03 1.94 to -5.53 2.69 1.91"]}, "tests": [{"test": "The whole impact again in PBEsol, on the slab relaxed in that at the same lattice", "outcome": "The Ar is reflected, and keeps 5.34 eV (10.7% of its energy). Knocked off the top: Cl. Once relaxed, atoms of the slab that have moved by over 1 Å: 1 Cl (it began 1.9 Å above the host's top), of which 1 took a like atom's place. The furthest move is 3.74 Å. Bonds between its remaining atoms that are broken: 1 Si–Cl. New ones: 1 Si–Cl (2.07 Å).", "the_projectile's_greatest_depth_Å": 0.66, "the_fastest_recoil_eV": 18.04}, {"test": "The whole impact again in RPBE, on the slab relaxed in that at the same lattice", "note": "This one first stopped at 452 fs, and was continued in case a displaced atom had been slow only at its turning point.", "outcome": "The Ar is reflected, and keeps 3.51 eV (7.0% of its energy). Knocked off the top: Cl. Once relaxed, atoms of the slab that have moved by over 1 Å: 1 Si and 2 Cl (the deepest began level with the host's top). The furthest move is 5.84 Å. Bonds between its remaining atoms that are broken: 1 Si–Cl and 1 Si–Si. New ones: 1 Si–Cl (2.10 Å).", "the_projectile's_greatest_depth_Å": 0.52, "the_fastest_recoil_eV": 18.21}], "starting_structure": {"about": "36 atoms at and beneath the first contact, relaxed in r²SCAN. All places are in Cartesian Å, with x and y from the aim, and z from the host's top. The line of flight crosses x = y = 0 at z = 3.93.", "cell": [[10.872, 10.872, 0.0], [-10.872, 10.872, 0.0], [0.0, 0.0, 27.6]], "r²SCAN_gap_on_these_k-points_eV": 1.22, "atoms": ["Cl -2.87 0.03 1.94", "Cl -0.15 2.74 1.94", "Cl -5.59 -2.69 1.94", "Cl -0.13 -2.71 1.93", "Cl 2.59 0.01 1.93", "Cl -2.85 -5.43 1.93", "Si -3.36 0.52 0.00", "Si -0.64 3.23 0.00", "Si 2.08 -4.92 0.00", "Si -6.08 -2.20 0.00", "Si 4.79 -2.20 0.00", "Si 0.37 -3.21 0.00", "Si 3.08 -0.49 0.00", "Si -5.07 2.23 0.00", "Si -2.35 4.94 0.00", "Si -2.35 -5.93 0.00", "Si -1.56 1.44 -1.21", "Si -4.28 -1.28 -1.21", "Si 1.16 4.16 -1.21", "Si 1.29 -1.41 -1.21", "Si -1.43 -4.13 -1.21", "Si 4.01 1.30 -1.21", "Si -4.15 4.02 -1.21", "Si -0.14 0.01 -2.45", "Si -2.86 -2.70 -2.45", "Si 2.58 2.73 -2.45", "Si -2.85 2.73 -2.69", "Si 2.58 -2.71 -2.69", "Si -5.57 0.01 -2.69", "Si -0.13 -5.43 -2.69", "Si -1.49 -1.35 -3.84", "Si 1.22 1.37 -3.84", "Si -4.21 1.37 -4.02", "Si 1.23 -4.07 -4.02", "Si -2.82 -0.02 -5.29", "Si -0.16 -2.68 -5.29"]}, "run_times": ["r²SCAN relaxation in VASP (192 atoms): 1,309 s on 32 vCPUs (AMD EPYC).", "single points of a free atom or molecule in VASP, in several spin states (r²SCAN), 2 runs (1 atoms): 28 to 32 s each on 16 vCPUs (AMD EPYC).", "a leg of a r²SCAN trajectory in VASP, 11 runs (193 atoms): 1,969 to 10,564 s each on 32 vCPUs (AMD EPYC, Intel Xeon).", "single points in VASP (r²SCAN, r²SCAN+rVV10, PBEsol, RPBE), 3 runs (191 to 193 atoms): 635 to 1,032 s each on 32 vCPUs (AMD EPYC, Intel Xeon).", "single points of a free atom or molecule in VASP, in several spin states (r²SCAN, r²SCAN+rVV10, PBEsol, RPBE), 2 runs (1 atoms): 54 to 68 s each on 16 vCPUs (AMD EPYC).", "r²SCAN relaxation in VASP, after an impact (191 atoms): 7,538 s on 32 vCPUs (AMD EPYC).", "single point in VASP (r²SCAN), 2 runs (191 to 192 atoms): 893 to 911 s each on 32 vCPUs (Intel Xeon).", "r²SCAN single point in VASP, with Bader's charges by critic2 (192 atoms): 836 s on 32 vCPUs (Intel Xeon).", "PBEsol relaxation in VASP (192 atoms): 1,026 s on 32 vCPUs (AMD EPYC).", "single points of a free atom or molecule in VASP, in several spin states (PBEsol), 2 runs (1 atoms): 13 to 25 s each on 16 vCPUs (AMD EPYC).", "a leg of a PBEsol trajectory in VASP, 5 runs (193 atoms): 6,669 to 7,744 s each on 32 vCPUs (AMD EPYC).", "PBEsol relaxation in VASP, after an impact (191 atoms): 2,952 s on 32 vCPUs (Intel Xeon).", "RPBE relaxation in VASP (192 atoms): 829 s on 32 vCPUs (Intel Xeon).", "single points of a free atom or molecule in VASP, in several spin states (RPBE), 2 runs (1 atoms): 13 to 24 s each on 16 vCPUs (AMD EPYC).", "a leg of a RPBE trajectory in VASP, 5 runs (193 atoms): 4,697 to 7,571 s each on 32 vCPUs (AMD EPYC, Intel Xeon).", "RPBE relaxation in VASP, after an impact, 2 runs (191 atoms): 3,149 to 4,902 s each on 32 vCPUs (AMD EPYC, Intel Xeon)."]}